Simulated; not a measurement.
{"material": "P6₃/mmc Ti₂InN(0001) on F-43m SiGe(110)", "family": "metals on semiconductors and insulators", "design": {"substrate": "SiGe", "film": "Ti2InN", "fit": 1}, "method": "One abrupt interface between two stoichiometric slabs in vacuum, at 0 K, with the film strained to the substrate. Indices are on the axes of each space group's standard setting. Each crystal was relaxed beforehand in r²SCAN+rVV10 in VASP. The learned potential PET-MAD ranked its faces and endings, and with D3 chose the arrangement, and but for magnetic metals and some other magnets set the film's thinning and inner displacements and each slab's far face, which DFT holds as they are. r²SCAN+rVV10 in our DFT code (PAW, 480 eV, dipole correction) relaxed up to 6 Å on each side of the interface, and the same atoms of each slab alone, for up to three pairs of endings. The values are those of the pair with the highest work of separation less the cost of its two cuts, which is the potential's less what the bare slabs gain in DFT. Band edges are those of the unstrained bulk crystals in HSE06, plus any spin–orbit shift from r²SCAN in VASP, lined up by the atoms' potentials in each slab's middle, and followed to the interface along any field there.", "check_against_measurements": {"summary": "The barriers were compared with published measurements on 249 pairs, whatever face was measured and with a pair's two barriers related by its measured gap, and were 0.45 eV off for electrons and 0.53 for holes (root mean square), with the largest misses on wide gaps. Their differences between two substrates under one metal beat predicting none, though for electrons only narrowly without the gaps of over 5 eV, but those between two metals on one substrate didn't: they were 0.44 eV off against 0.38, though 70% of those measured at 0.2 eV or more had the right sign. The works were compared with those of 62 pairs, mostly from liquid drops on ceramics or glass and then raised by 28% (the median by which the solid metals' calculated surface energies exceed their liquids' measured surface tensions), and were 0.76 J/m² too high on average, most of all on nitrides, SiC and diamond, and their differences were worse than predicting none (1.04 against 0.54 J/m²). The dipole is unchecked. Where two metals' barriers were calculated to differ by 0.65 eV or more, the measured difference was typically a third of that, so a ranking of metals is the calculation's, and may not hold in real contacts. The 25 electron barriers that were calculated at 0.6 eV or less, with 1.5 eV or more for holes, were 0.5 eV too low on average. About a fifth of the library was added after this comparison: most of its magnets, ordered alloys and semimetals, every crystal of over 24 atoms, and those with Pr, Nd or a noble gas. Eleven electron barriers with those metals, seven of them Cr's, were then 0.77 eV off, or 0.43 without Cr on BN, which was 2.2 eV too low. Three more were stopped unfinished.", "properties": {"electron barrier": {"bar": "missed, with an error in a change of substrate of 0.63 eV, against a bar of 0.40 and 1.31 for predicting no change", "least_change_taken_as_resolved": "0.65 eV"}, "hole barrier": {"bar": "missed, with an error in a change of substrate of 0.80 eV, against a bar of 0.40 and 1.71 for predicting no change", "least_change_taken_as_resolved": "0.8 eV"}}, "failed": {"a barrier's change between two metals on one substrate": "an error of 0.44 eV, against a bar of 0.40 and 0.38 for predicting no change", "work of separation": "an error in a change of 1.04 J/m², against a bar of 0.45 and 0.54 for predicting no change"}}, "known_limit": "Against measurements of liquid metals on crystals with a gap, this method's works of separation did worse than predicting no change. They are those of ideal, clean faces, and can be many times the measured ones, above all on diamond, SiC and nitrides. Our DFT code often warns that a k-mesh, which is shifted off Γ, lacks the crystal's symmetry. For 107 bulk crystals with that warning, the HSE06 gaps were within 0.1 eV of VASP's. Its effect on the slabs is untested.", "warnings": ["Nothing tests how far the two crystals would react in time, or whether this interface could be grown. Other faces, endings or oxygen contents can give very different values."], "caution": "Some of these results are doubtful; see the notes after them.", "substrate": {"formula": "SiGe", "space_group": "F-43m", "lattice_lengths_A": [5.53, 5.53, 5.53], "face": "(110)", "cells_in_the_ending": 1, "outer_planes_before_relaxing": "SiGe, SiGe at 2.0 Å", "on_the_relaxed_bare_face": "each element's outermost atom lies at a depth of 0.0 Å for Ge and 0.8 Å for Si", "hse06_gap_eV": 1.01, "r2scan_rvv10_gap_without_spin_orbit_coupling_eV": 0.72, "spin_orbit_coupling_included": true, "bare_ionisation_energy_eV": 5.2, "bare_electron_affinity_eV": 4.2}, "film": {"formula": "Ti2InN", "space_group": "P6_3/mmc", "lattice_lengths_A": [3.065, 3.065, 13.999], "face": "(0001)", "cells_in_the_ending": 1, "outer_planes_before_relaxing": "Ti, N at 1.1 Å, Ti at 2.2 Å", "on_the_relaxed_bare_face": "each element's outermost atom lies at a depth of 0.0 Å for Ti, 1.1 Å for N and 4.6 Å for In", "note": "The lattice lengths are the unstrained crystal's, and the bare levels the strained film's.", "bare_work_function_eV": 4.88}, "fit": "8 cells of Ti₂InN(0001) on 3 of SiGe(110), with [1-100] along [001], in 64.9 Å² and 142 atoms; the film is strained by +4.2% and −4.3% in the plane and +0.2% along its normal", "values": {"electron_barrier_eV": 0.58, "hole_barrier_eV": 0.43, "work_of_separation_J_per_m2": 3.95, "shortest_distance_across_A": 2.45, "interface_dipole_eV": 0.1}, "standard_errors": {}, "definitions": {"electron_barrier_eV": "The substrate's conduction edge less the Fermi level.", "hole_barrier_eV": "The Fermi level less the substrate's valence edge.", "work_of_separation_J_per_m2": "The energy to part the interface into two relaxed slabs, with the film still strained.", "shortest_distance_across_A": "The shortest distance between an atom of the substrate and one of the film.", "interface_dipole_eV": "How far joining raises the film's levels against the substrate's, from where a common vacuum level puts them."}, "search": ["the learned potential PET-MAD, with D3's dispersion, relaxed 32 placings of 2 pairs of endings, and has a work of separation of 4.19 J/m² for this one", "SiGe ends, before relaxing and in one cell of its face, in SiGe, SiGe at 2.0 Å", "Ti₂InN ends, before relaxing and in one cell of its face, in Ti, N at 1.1 Å, Ti at 2.2 Å", "the far face of SiGe, away from the interface, is capped with hydrogen, which the count of atoms includes"], "other_endings": [], "bonding": "shortest distance across 2.45 Å (Ti–Ge, the film's atom first); contacts within 1.17 times their covalent radii and 0.7 Å of both atoms' shortest: Ti–Ge 10.8 per nm² at 2.45–2.85 Å, Ti–Si 13.9 per nm² at 2.54–2.90 Å", "structure": {"cell_A": [[0.0, 5.53, 0.0], [-11.732, 0.0, 0.0], [0.0, 0.0, 50.4]], "symbols": "Ge Si Ge Si Ge Si Ge Si Ge Si Ge Si Ge Si Ge Si Ge Si Ge Si Ge Si Ge Si H H Ge Si Ge Si Ge Si Ge Si Ge Si Ge Si Ge Si Ge Si Ge Si Ge Si Ge Si Ge Si H H Ge Si Ge Si Ge Si Ge Si Ge Si Ge Si Ge Si Ge Si Ge Si Ge Si Ge Si Ge Si H H In Ti N Ti In Ti N Ti In Ti N Ti In Ti N Ti In Ti N Ti In Ti N Ti In Ti N Ti In Ti N Ti In Ti N Ti In Ti N Ti In Ti N Ti In Ti N Ti In Ti N Ti In Ti N Ti In Ti N Ti In Ti N Ti", "substrate_atoms": 78, "positions_from_the_learned_potential_A": [[-5.86, 2.75, 8.21], [-3.9, 1.4, 8.2], [-7.81, 0.0, 10.13], [-5.86, 4.15, 10.13], [-5.86, 2.77, 12.09], [-7.82, 1.38, 12.09], [-7.82, 0.0, 14.04], [-5.87, 4.15, 14.04], [-5.87, 2.77, 16.0], [-7.82, 1.38, 16.0], [-7.82, 5.53, 17.95], [-5.87, 4.15, 17.95], [-5.87, 2.77, 19.91], [-7.82, 1.38, 19.91], [-7.82, 0.0, 21.86], [-5.87, 4.15, 21.86], [-5.87, 2.77, 23.82], [-7.82, 1.38, 23.82], [-7.83, 5.43, 25.68], [-5.85, 4.14, 25.77], [-5.94, 2.69, 27.65], [-7.82, 1.21, 27.61], [-7.82, 0.11, 29.73], [-6.56, 3.41, 29.82], [-5.86, 3.64, 6.96], [-3.9, 0.52, 6.99], [-1.95, 2.75, 8.21], [-11.72, 1.4, 8.2], [-3.9, 0.0, 10.13], [-1.95, 4.15, 10.13], [-1.95, 2.77, 12.09], [-3.91, 1.38, 12.09], [-3.91, 0.0, 14.04], [-1.96, 4.15, 14.04], [-1.96, 2.77, 16.0], [-3.91, 1.38, 16.0], [-3.91, 5.53, 17.95], [-1.96, 4.15, 17.95], [-1.96, 2.77, 19.91], [-3.91, 1.38, 19.91], [-3.91, 0.0, 21.86], [-1.96, 4.15, 21.86], [-1.96, 2.77, 23.82], [-3.91, 1.38, 23.82], [-3.9, 0.03, 25.8], [-1.96, 4.18, 25.78], [-1.96, 2.92, 27.81], [-3.9, 1.48, 27.73], [-3.92, 0.57, 29.87], [-1.96, 4.23, 29.88], [-1.95, 3.64, 6.96], [-11.72, 0.52, 6.99], [-9.77, 2.75, 8.21], [-7.81, 1.4, 8.2], [-11.72, 0.0, 10.13], [-9.77, 4.15, 10.13], [-9.77, 2.77, 12.09], [-11.73, 1.38, 12.09], [0.0, 0.0, 14.04], [-9.78, 4.15, 14.04], [-9.78, 2.77, 16.0], [0.0, 1.38, 16.0], [0.0, 5.53, 17.95], [-9.78, 4.15, 17.95], [-9.78, 2.77, 19.91], [0.0, 1.38, 19.91], [0.0, 0.0, 21.86], [-9.78, 4.15, 21.86], [-9.78, 2.77, 23.82], [0.0, 1.38, 23.82], [-0.01, 0.03, 25.8], [-9.8, 4.14, 25.77], [-9.71, 2.69, 27.66], [-0.02, 1.48, 27.73], [-11.73, 0.57, 29.87], [-9.08, 3.41, 29.82], [-9.77, 3.64, 6.96], [-7.81, 0.52, 6.99], [-10.76, 0.36, 43.44], [-0.49, 4.97, 40.98], [-10.76, 4.05, 39.87], [-10.76, 0.35, 38.77], [-0.49, 4.95, 36.41], [-10.74, 0.36, 34.05], [-10.76, 4.03, 32.95], [-0.54, 4.93, 31.94], [-1.96, 0.36, 43.44], [-3.43, 4.97, 40.98], [-1.96, 4.05, 39.87], [-1.96, 0.35, 38.77], [-3.42, 4.95, 36.41], [-1.96, 0.37, 34.09], [-1.96, 4.0, 33.08], [-3.38, 4.92, 31.94], [-0.5, 3.12, 43.44], [-1.96, 2.21, 40.98], [-0.49, 1.28, 39.87], [-0.49, 3.11, 38.77], [-1.96, 2.19, 36.41], [-0.47, 3.08, 34.08], [-0.5, 1.28, 33.0], [-1.96, 2.2, 31.79], [-4.9, 0.36, 43.44], [-6.36, 4.97, 40.98], [-4.89, 4.05, 39.87], [-4.89, 0.35, 38.77], [-6.36, 4.95, 36.41], [-4.91, 0.36, 34.05], [-4.89, 4.03, 32.95], [-6.3, 4.99, 31.8], [-3.43, 3.12, 43.44], [-4.89, 2.21, 40.98], [-3.43, 1.28, 39.87], [-3.42, 3.11, 38.77], [-4.89, 2.19, 36.41], [-3.45, 3.09, 34.08], [-3.42, 1.27, 33.0], [-4.87, 2.2, 31.79], [-7.83, 0.36, 43.44], [-9.29, 4.97, 40.98], [-7.83, 4.05, 39.87], [-7.82, 0.35, 38.77], [-9.29, 4.95, 36.41], [-7.83, 0.36, 34.02], [-7.82, 4.06, 32.89], [-9.35, 4.99, 31.79], [-6.36, 3.12, 43.44], [-7.83, 2.21, 40.98], [-6.36, 1.28, 39.87], [-6.36, 3.11, 38.77], [-7.82, 2.19, 36.41], [-6.38, 3.11, 34.02], [-6.35, 1.29, 32.9], [-7.82, 2.16, 31.74], [-9.3, 3.12, 43.44], [-10.76, 2.21, 40.98], [-9.29, 1.28, 39.87], [-9.29, 3.11, 38.77], [-10.75, 2.19, 36.41], [-9.27, 3.12, 34.02], [-9.3, 1.29, 32.9], [-10.78, 2.21, 31.79]], "relaxed_positions_A": [[-5.86, 2.75, 8.21], [-3.9, 1.4, 8.2], [-7.81, 0.0, 10.13], [-5.86, 4.15, 10.13], [-5.86, 2.77, 12.09], [-7.82, 1.38, 12.09], [-7.82, 0.0, 14.04], [-5.87, 4.15, 14.04], [-5.87, 2.77, 16.0], [-7.82, 1.38, 16.0], [-7.82, 5.53, 17.95], [-5.87, 4.15, 17.95], [-5.87, 2.77, 19.91], [-7.82, 1.38, 19.91], [-7.82, 0.0, 21.86], [-5.87, 4.15, 21.86], [-5.87, 2.77, 23.82], [-7.82, 1.38, 23.82], [-7.82, 5.45, 25.69], [-5.85, 4.15, 25.77], [-5.93, 2.71, 27.67], [-7.82, 1.24, 27.62], [-7.82, 0.15, 29.77], [-6.56, 3.44, 29.84], [-5.86, 3.64, 6.96], [-3.9, 0.52, 6.99], [-1.95, 2.75, 8.21], [-11.72, 1.4, 8.2], [-3.9, 0.0, 10.13], [-1.95, 4.15, 10.13], [-1.95, 2.77, 12.09], [-3.91, 1.38, 12.09], [-3.91, 0.0, 14.04], [-1.96, 4.15, 14.04], [-1.96, 2.77, 16.0], [-3.91, 1.38, 16.0], [-3.91, 5.53, 17.95], [-1.96, 4.15, 17.95], [-1.96, 2.77, 19.91], [-3.91, 1.38, 19.91], [-3.91, 0.0, 21.86], [-1.96, 4.15, 21.86], [-1.96, 2.77, 23.82], [-3.91, 1.38, 23.82], [-3.9, 0.03, 25.8], [-1.96, 4.18, 25.77], [-1.96, 2.93, 27.8], [-3.9, 1.48, 27.72], [-3.92, 0.57, 29.89], [-1.96, 4.23, 29.88], [-1.95, 3.64, 6.96], [-11.72, 0.52, 6.99], [-9.77, 2.75, 8.21], [-7.81, 1.4, 8.2], [-11.72, 0.0, 10.13], [-9.77, 4.15, 10.13], [-9.77, 2.77, 12.09], [-11.73, 1.38, 12.09], [0.0, 0.0, 14.04], [-9.78, 4.15, 14.04], [-9.78, 2.77, 16.0], [0.0, 1.38, 16.0], [0.0, 5.53, 17.95], [-9.78, 4.15, 17.95], [-9.78, 2.77, 19.91], [0.0, 1.38, 19.91], [0.0, 0.0, 21.86], [-9.78, 4.15, 21.86], [-9.78, 2.77, 23.82], [0.0, 1.38, 23.82], [-0.01, 0.03, 25.8], [-9.79, 4.15, 25.77], [-9.71, 2.71, 27.67], [-0.02, 1.48, 27.72], [-11.73, 0.57, 29.89], [-9.09, 3.44, 29.84], [-9.77, 3.64, 6.96], [-7.81, 0.52, 6.99], [-10.76, 0.29, 43.51], [-0.49, 4.91, 41.05], [-10.76, 3.98, 39.94], [-10.76, 0.28, 38.84], [-0.49, 4.88, 36.48], [-10.74, 0.34, 34.1], [-10.75, 4.02, 33.0], [-0.53, 4.88, 31.94], [-1.96, 0.29, 43.51], [-3.43, 4.91, 41.05], [-1.96, 3.98, 39.94], [-1.96, 0.28, 38.84], [-3.42, 4.88, 36.48], [-1.96, 0.34, 34.14], [-1.96, 3.98, 33.1], [-3.38, 4.88, 31.94], [-0.5, 3.05, 43.51], [-1.96, 2.14, 41.05], [-0.49, 1.21, 39.94], [-0.49, 3.05, 38.84], [-1.96, 2.12, 36.48], [-0.47, 3.06, 34.11], [-0.49, 1.23, 33.02], [-1.96, 2.15, 31.82], [-4.9, 0.29, 43.51], [-6.36, 4.91, 41.05], [-4.89, 3.98, 39.94], [-4.89, 0.28, 38.84], [-6.36, 4.88, 36.48], [-4.91, 0.34, 34.1], [-4.89, 4.02, 33.0], [-6.31, 4.98, 31.84], [-3.43, 3.05, 43.51], [-4.89, 2.14, 41.05], [-3.43, 1.21, 39.94], [-3.43, 3.05, 38.84], [-4.89, 2.12, 36.48], [-3.44, 3.06, 34.11], [-3.42, 1.23, 33.02], [-4.86, 2.18, 31.82], [-7.83, 0.29, 43.51], [-9.29, 4.91, 41.05], [-7.83, 3.98, 39.94], [-7.83, 0.28, 38.84], [-9.29, 4.88, 36.48], [-7.82, 0.34, 34.07], [-7.82, 4.05, 32.95], [-9.34, 4.98, 31.84], [-6.36, 3.05, 43.51], [-7.83, 2.14, 41.05], [-6.36, 1.21, 39.94], [-6.36, 3.05, 38.84], [-7.82, 2.12, 36.48], [-6.38, 3.09, 34.07], [-6.34, 1.27, 32.94], [-7.82, 2.17, 31.78], [-9.3, 3.05, 43.51], [-10.76, 2.14, 41.05], [-9.29, 1.21, 39.94], [-9.29, 3.05, 38.84], [-10.76, 2.12, 36.48], [-9.27, 3.09, 34.07], [-9.3, 1.27, 32.94], [-10.78, 2.18, 31.82]], "largest_force_eV_per_A": 0.013}, "notes_on_the_results": {"warnings": ["Alone, the slab of SiGe has states deep in its gap, as a face that isn't fully reconstructed does. Its bare levels, the dipole and the work may therefore be far from a real surface's, and so may the line-up where the crystals hardly bond."]}, "run_times": ["structure search with the learned potential PET-MAD and D3 (142 atoms): 371 s on 16 vCPUs (AMD EPYC).", "r²SCAN+rVV10 potentials and edges of a bulk crystal in our DFT code (2 atoms): 3 s on 16 vCPUs (AMD EPYC).", "HSE06 band edges of a bulk crystal in our DFT code (2 atoms): 4 s on 16 vCPUs (AMD EPYC).", "r²SCAN+rVV10 relaxation of a slab in our DFT code, 3 runs (64 to 142 atoms): 88 to 389 s each on 16 vCPUs (AMD EPYC).", "r²SCAN+rVV10 single point of a slab in our DFT code (142 atoms): 285 s on 60 vCPUs (Intel Xeon).", "r²SCAN+rVV10 single point of a slab in our DFT code, 2 runs (64 to 78 atoms): 110 to 114 s each on 16 vCPUs (AMD EPYC)."]}